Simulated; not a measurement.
{"subject": "Diffusion of the Ni interstitial along the coincidence interface of Pnma NiSi(010) with Ta-terminated WC-type TaN(0001)", "series": ["Interstitials diffusing along the coincidence interface of Pnma NiSi(010) with Ta-terminated WC-type TaN(0001), in which the moving element changes", "Diffusion of the Ni interstitial along interfaces of NiSi (MnP type), in which the liner or cap changes"], "method": "Plane-wave PAW r²SCAN, at a cutoff of 510 eV, with no spin–orbit coupling, zero-point energy, tunnelling or entropy. The periodic cell has 277 sites and one defect, 7.6 Å from its images. Its size is fixed, as are the atoms at its second interface, 12.4 Å away through the NiSi and 10.9 Å on the other side. The perfect crystal's cell has 96 sites, and meshes that are about as dense. A learned potential proposed the defect's forms and the hops between them, some of several atoms at once, from 4.5 Å into the NiSi, where heights are negative, to 1.0 Å beyond the interface. An optimiser of ours then relaxed on r²SCAN's forces the forms that might be lowest, and the forms and saddles of the lowest routes, aiming at 0.03 eV/Å, on 3 k-points and with a Gaussian smearing of 0.25 eV. Those runs had no spin. For some lesser hop it found only a path that stays under the route's top, and no saddle. Hops in which atoms pass from site to site in a ring round the cell, or that take an antisite about half its width from the rest of the defect, were left out. Each relaxed hop was traced from end to end, in steps that move no atom by more than about 1 Å, so a short one may have no points but its ends and its top. No frequencies were calculated. Each energy is a single point on 19 k-points, with a search for lower electronic states, extrapolated from a smearing of 0.15 eV. There the program solves a few k-points and interpolates to the rest, and the search's trials take a coarser mesh. The other methods are such single points on r²SCAN's deciding structures, on 19 k-points, scaled to their own volume of NiSi: PBEsol (480 eV, lengths × 0.9978) and RPBE (480 eV, lengths × 1.0162). Lengths, charges and moments are r²SCAN's. A route is a chain of hops that carries the defect on without end, at least partly along the named direction, and its migration barrier is its highest point over that defect's lowest form. Forms with Ni on the other element's site, beside an extra atom of that, were sought too, and a barrier counts from one if it's lowest. Hops to them weren't sought systematically, though any that turned up count, and that atom wasn't followed away. The clean interface has the crystal's composition, and a strongly bound defect may mean that a real one doesn't. Each migration barrier counts from the lowest state in its own cell, so where the interface binds the mover it can have a higher one than the crystal and still carry more.", "known_errors": "In random cases without a gap, a second search, twice as hard and on another potential, changed the easiest direction's value by 0.03 eV on average (2% of the mean value), and by over 0.1 eV in 4 of 32, and the other direction's by 0.02 eV on average (1% of the mean value), and by over 0.1 eV in 3 of 32. In tests, mostly of metals' grain boundaries, a new search in a cell of about twice the area changed the easiest direction's value by 0.15 eV on average (8% of the mean value), and by over 0.1 eV in 7 of 12, and the other direction's by 0.13 eV on average (6% of the mean value), and by over 0.1 eV in 3 of 11. One ordered boundary or interface at 0 K isn't a real one, which is more disordered and has many routes.", "lab_check": "This sort missed its lab check, of activation energies along wires' interfaces. Differences between liners or caps were off by 0.39 eV, or 128% of their measured size. Real liners and caps are often amorphous, and ours are crystals.", "clean_interface": {"method": "r²SCAN", "surface_cells_of_wire_and_partner": [5, 19], "angle_between_their_shortest_lattice_vectors_deg": 7.4, "wire_strain_percent": 0, "partner_principal_strains_percent": [3.5, -3.0], "wire_thickness_A": 12.4, "partner_thickness_A": 10.9, "wire_atoms_in_a_full_layer": 20, "wire_atoms_added_at_the_interface": 4, "wires_outer_layers": [{"atoms": 24, "spacing_from_the_partners_first_layer_A": 2.2}], "pairs_across_the_interface": {"Ni-N": {"shortest_A": 3.49}, "Ni-Ta": {"shortest_A": 2.49, "within_3.53_A": {"pairs_per_nm2": 27.4, "mean_A": 2.88}}, "Si-N": {"shortest_A": 3.63}, "Si-Ta": {"shortest_A": 2.53, "within_3.37_A": {"pairs_per_nm2": 25.3, "mean_A": 2.79}}}, "work_of_separation_J_m2": 4.55, "parted_face": "The faces keep the interface's own arrangement or number of atoms, so they aren't both perfect.", "work_of_adhesion_against_a_perfect_face_J_m2": 4.51, "work_of_parting_one_layer_within_the_wire_J_m2": 3.08, "found_by": "learned potentials' searches over translations and the number of the wire's formula units, with the lowest forms relaxed in r²SCAN. The orientation and termination were chosen, and the interface was kept sharp.", "antisites": "The clean interface already has Si near a site of the crystal's Ni (1.1 Å from the plane). Sites here are named by their atoms in the clean cell. So a guest or vacancy in such an atom's place is really on the other sublattice, and its binding includes that antisite's removal, while the other element in its place restores the crystal's order."}, "doubts": ["Some of these results are doubtful; see the notes after them."], "in_the_perfect_crystal": [{"defect": "the Ni interstitial", "searched": {"PET-MAD": {"starts": 150, "forms": 7, "paths": 277}, "r²SCAN": {"forms": 7, "paths": 4, "further_tops_looked_at": 3}}, "forms": [{"form": "A", "atoms_between_sites": ["Ni"], "Ni_atom_farthest_off_a_site": {"neighbours_A": {"Si": [2.13, 2.13, 2.13, 2.13], "Ni": [2.32, 2.41, 2.41, 2.46, 2.46, 2.48]}, "next_atom_beyond_those_A": 3.2, "Voronoi_volume_A3": 9.1, "from_the_nearest_Ni_site_A": 2.17, "Bader_charge_e": -1.21}, "host_atoms_well_off_their_sites": 1, "over_the_lowest_form_eV": {"r²SCAN": 0.0}}, {"form": "B", "atoms_between_sites": ["Ni", "Ni"], "Ni_atom_farthest_off_a_site": {"neighbours_A": {"Si": [2.14, 2.15, 2.15, 2.23], "Ni": [2.39, 2.45, 2.47, 2.55, 2.57, 2.66]}, "next_atom_beyond_those_A": 3.17, "Voronoi_volume_A3": 10.3, "from_the_nearest_Ni_site_A": 2.12, "Bader_charge_e": -0.86}, "host_atoms_well_off_their_sites": 2, "over_the_lowest_form_eV": {"r²SCAN": 1.53}}, {"form": "C", "atoms_between_sites": ["Ni", "Ni"], "Ni_atom_farthest_off_a_site": {"neighbours_A": {"Si": [2.14, 2.17, 2.18, 2.18], "Ni": [2.37, 2.42, 2.45, 2.47, 2.5, 2.54]}, "next_atom_beyond_those_A": 3.32, "Voronoi_volume_A3": 10.0, "from_the_nearest_Ni_site_A": 2.2, "Bader_charge_e": -0.81}, "host_atoms_well_off_their_sites": 2, "over_the_lowest_form_eV": {"r²SCAN": 1.61}}, {"form": "D", "atoms_between_sites": ["Ni", "Ni", "Si"], "Ni_atom_farthest_off_a_site": {"neighbours_A": {"Si": [2.15, 2.18, 2.21, 2.28], "Ni": [2.32, 2.39, 2.55, 2.56, 2.61, 2.66]}, "next_atom_beyond_those_A": 3.05, "Voronoi_volume_A3": 10.9, "from_the_nearest_Ni_site_A": 2.07, "Bader_charge_e": -0.64}, "host_atoms_well_off_their_sites": 3, "over_the_lowest_form_eV": {"r²SCAN": 1.67}}, {"form": "E", "antisites": ["Ni on Si"], "atoms_between_sites": ["Si"], "Ni_atom_farthest_off_a_site": {"neighbours_A": {"Si": [2.07, 2.3, 2.3], "Ni": [2.27, 2.33, 2.57, 2.57, 2.68, 2.68]}, "next_atom_beyond_those_A": 3.07, "Voronoi_volume_A3": 11.5, "from_the_nearest_Ni_site_A": 1.99, "Bader_charge_e": -0.53}, "host_atoms_well_off_their_sites": 2, "over_the_lowest_form_eV": {"r²SCAN": 1.98}}, {"form": "F", "atoms_between_sites": ["Ni", "Ni"], "Ni_atom_farthest_off_a_site": {"neighbours_A": {"Si": [2.14, 2.15, 2.2, 2.22], "Ni": [2.34, 2.42, 2.46, 2.49, 2.63]}, "next_atom_beyond_those_A": 2.87, "Voronoi_volume_A3": 10.7, "from_the_nearest_Ni_site_A": 2.17, "Bader_charge_e": -0.77}, "host_atoms_well_off_their_sites": 2, "over_the_lowest_form_eV": {"r²SCAN": 2.02}}], "main_hops": [{"hop": 1, "between_forms": ["A", "E"], "atoms_that_move_A": [["Ni", 1.81], ["Si", 1.58]], "Ni_at_the_top": {"neighbours_A": {"Si": [2.07, 2.21, 2.56, 2.66], "Ni": [2.25, 2.29, 2.48, 2.49]}, "next_atom_beyond_those_A": 2.94, "Voronoi_volume_A3": 11.5, "Bader_charge_e": -0.56}, "top_over_its_two_ends_eV": {"r²SCAN": [2.06, 0.07]}, "top_over_the_lowest_form_eV": {"r²SCAN": 2.06}}], "lowest_route_in_any_direction": {"hops_in_a_repeat": 2, "repeat_A": 3.34, "highest_hop": 1, "migration_barrier_eV": {"r²SCAN": 2.06, "PBEsol": 2.02, "RPBE": 1.87}}}], "at_the_interface": [{"defect": "the Ni interstitial", "searched": {"PET-MAD": {"starts": 396, "forms": 79, "paths": 1034}, "r²SCAN": {"forms": 19, "paths": 15, "further_tops_looked_at": 23}}, "forms": [{"form": "A", "antisites": ["Ni on Si"], "atoms_between_sites": ["Ni", "Ni", "Si", "Si", "Si"], "Ni_atom_farthest_off_a_site": {"height_A": -1.08, "neighbours_A": {"Si": [2.26, 2.32, 2.56, 2.8], "Ni": [2.43, 2.57, 2.7, 2.81], "Ta": [2.6, 2.78, 2.85]}, "next_atom_beyond_those_A": 3.39, "Voronoi_volume_A3": 12.9, "from_the_nearest_Ni_site_A": 2.33, "Bader_charge_e": -0.48}, "host_atoms_well_off_their_sites": 4, "over_the_lowest_form_eV": {"r²SCAN": 0.0}}, {"form": "B", "antisites": ["Ni on Si"], "atoms_between_sites": ["Ni", "Ni", "Si", "Si", "Si"], "Ni_atom_farthest_off_a_site": {"height_A": -1.09, "neighbours_A": {"Si": [2.18, 2.28, 2.56, 2.59], "Ni": [2.35, 2.63, 2.74], "Ta": [2.66, 2.67]}, "next_atom_beyond_those_A": 2.98, "Voronoi_volume_A3": 12.7, "from_the_nearest_Ni_site_A": 2.12, "Bader_charge_e": -0.63}, "host_atoms_well_off_their_sites": 6, "over_the_lowest_form_eV": {"r²SCAN": 0.06}}, {"form": "C", "antisites": ["Ni on Si"], "atoms_between_sites": ["Ni", "Si"], "Ni_atom_farthest_off_a_site": {"height_A": -0.96, "neighbours_A": {"Si": [2.24, 2.35, 2.42], "Ni": [2.33, 2.34, 2.5], "Ta": [2.46, 2.66]}, "next_atom_beyond_those_A": 2.98, "Voronoi_volume_A3": 11.9, "from_the_nearest_Ni_site_A": 2.2, "Bader_charge_e": -0.59}, "host_atoms_well_off_their_sites": 3, "over_the_lowest_form_eV": {"r²SCAN": 0.3}}, {"form": "D", "antisites": ["Ni on Si"], "atoms_between_sites": ["Ni", "Ni", "Si", "Si"], "Ni_atom_farthest_off_a_site": {"height_A": -1.05, "neighbours_A": {"Si": [2.29, 2.36, 2.5, 2.64, 2.66], "Ni": [2.4, 2.46, 2.57], "Ta": [2.59, 2.64]}, "next_atom_beyond_those_A": 3.08, "Voronoi_volume_A3": 12.2, "from_the_nearest_Ni_site_A": 2.28, "Bader_charge_e": -0.51}, "host_atoms_well_off_their_sites": 4, "over_the_lowest_form_eV": {"r²SCAN": 0.31}}, {"form": "E", "atoms_between_sites": ["Ni"], "Ni_atom_farthest_off_a_site": {"height_A": -0.93, "neighbours_A": {"Si": [2.13, 2.21, 2.26], "Ni": [2.35, 2.35, 2.56, 2.68], "Ta": [2.63, 2.7, 2.71]}, "next_atom_beyond_those_A": 3.13, "Voronoi_volume_A3": 11.1, "from_the_nearest_Ni_site_A": 2.09, "Bader_charge_e": -0.84}, "host_atoms_well_off_their_sites": 1, "over_the_lowest_form_eV": {"r²SCAN": 0.46}}, {"form": "F", "atoms_between_sites": ["Ni", "Ni"], "Ni_atom_farthest_off_a_site": {"height_A": -0.93, "neighbours_A": {"Si": [2.16, 2.21, 2.24], "Ni": [2.29, 2.58, 2.71, 2.73], "Ta": [2.52, 2.6]}, "next_atom_beyond_those_A": 3.02, "Voronoi_volume_A3": 11.3, "from_the_nearest_Ni_site_A": 1.58, "Bader_charge_e": -0.99}, "host_atoms_well_off_their_sites": 1, "over_the_lowest_form_eV": {"r²SCAN": 0.5}}, {"form": "G", "atoms_between_sites": ["Ni"], "Ni_atom_farthest_off_a_site": {"height_A": -1.02, "neighbours_A": {"Si": [2.17, 2.18, 2.2, 2.34], "Ni": [2.42, 2.45, 2.71], "Ta": [2.5, 2.73]}, "next_atom_beyond_those_A": 3.08, "Voronoi_volume_A3": 11.1, "from_the_nearest_Ni_site_A": 2.38, "Bader_charge_e": -0.94}, "host_atoms_well_off_their_sites": 1, "over_the_lowest_form_eV": {"r²SCAN": 0.59}}, {"form": "H", "atoms_between_sites": ["Ni", "Ni"], "Ni_atom_farthest_off_a_site": {"height_A": -2.91, "neighbours_A": {"Si": [2.14, 2.19, 2.19, 2.26, 2.72, 2.75], "Ni": [2.31, 2.43, 2.46, 2.52, 2.58]}, "next_atom_beyond_those_A": 3.53, "Voronoi_volume_A3": 9.9, "from_the_nearest_Ni_site_A": 2.01, "Bader_charge_e": -0.9}, "host_atoms_well_off_their_sites": 1, "over_the_lowest_form_eV": {"r²SCAN": 0.65}}, {"form": "I", "antisites": ["Ni on Si", "Si on Ni"], "atoms_between_sites": ["Ni"], "Ni_atom_farthest_off_a_site": {"height_A": -1.02, "neighbours_A": {"Si": [2.25, 2.28, 2.31, 2.33, 2.64], "Ni": [2.4, 2.64], "Ta": [2.57, 2.74]}, "next_atom_beyond_those_A": 2.92, "Voronoi_volume_A3": 11.8, "from_the_nearest_Ni_site_A": 2.21, "Bader_charge_e": -0.73}, "host_atoms_well_off_their_sites": 3, "over_the_lowest_form_eV": {"r²SCAN": 0.73}}, {"form": "J", "atoms_between_sites": ["Ni"], "Ni_atom_farthest_off_a_site": {"height_A": -2.92, "neighbours_A": {"Si": [2.15, 2.2, 2.24, 2.31, 2.42, 2.55], "Ni": [2.32, 2.38, 2.45, 2.61, 2.65]}, "next_atom_beyond_those_A": 3.12, "Voronoi_volume_A3": 9.7, "from_the_nearest_Ni_site_A": 1.97, "Bader_charge_e": -0.76}, "host_atoms_well_off_their_sites": 1, "over_the_lowest_form_eV": {"r²SCAN": 0.76}}, {"form": "K", "atoms_between_sites": ["Ni", "Ni", "Ni", "Si", "Si"], "Ni_atom_farthest_off_a_site": {"height_A": -0.96, "neighbours_A": {"Si": [2.21, 2.27, 2.33], "Ta": [2.51, 2.64], "Ni": [2.51, 2.54, 2.69]}, "next_atom_beyond_those_A": 3.2, "Voronoi_volume_A3": 12.7, "from_the_nearest_Ni_site_A": 2.1, "Bader_charge_e": -0.73}, "host_atoms_well_off_their_sites": 5, "over_the_lowest_form_eV": {"r²SCAN": 0.78}}, {"form": "L", "antisites": ["Ni on Si"], "atoms_between_sites": ["Si"], "Ni_atom_farthest_off_a_site": {"height_A": -1.14, "neighbours_A": {"Si": [2.22, 2.24, 2.24, 2.36], "Ni": [2.49, 2.53, 2.54], "Ta": [2.69]}, "next_atom_beyond_those_A": 2.8, "Voronoi_volume_A3": 11.6, "from_the_nearest_Ni_site_A": 2.32, "Bader_charge_e": -0.7}, "host_atoms_well_off_their_sites": 2, "over_the_lowest_form_eV": {"r²SCAN": 1.26}}], "main_hops": [{"hop": 1, "between_forms": ["C", "J"], "atoms_that_move_A": [["Ni", 2.0], ["Ni", 1.85], ["Si", 1.51], ["Ni", 1.46]], "Ni_at_the_top": {"height_A": -1.13, "neighbours_A": {"Si": [2.26, 2.27, 2.36], "Ni": [2.34, 2.39]}, "next_atom_beyond_those_A": 2.63, "Voronoi_volume_A3": 12.5, "Bader_charge_e": -0.48}, "top_over_its_two_ends_eV": {"r²SCAN": [1.02, 0.57]}, "top_over_the_lowest_form_eV": {"r²SCAN": 1.32}}, {"hop": 2, "between_forms": ["J", "I"], "atoms_that_move_A": [["Ni", 2.6], ["Si", 2.22], ["Ni", 1.98]], "Ni_at_the_top": {"height_A": -1.75, "neighbours_A": {"Si": [2.1, 2.14, 2.17, 2.27, 2.42], "Ni": [2.37, 2.43]}, "next_atom_beyond_those_A": 2.67, "Voronoi_volume_A3": 11.2, "Bader_charge_e": -1.02}, "top_over_its_two_ends_eV": {"r²SCAN": [0.72, 0.75]}, "top_over_the_lowest_form_eV": {"r²SCAN": 1.48}}, {"hop": 3, "between_forms": ["C", "H"], "atoms_that_move_A": [["Ni", 2.63], ["Ni", 2.11], ["Si", 1.47], ["Ni", 1.46]], "Ni_at_the_top": {"height_A": -1.33, "neighbours_A": {"Si": [2.12, 2.17, 2.25, 2.41], "Ni": [2.23, 2.38, 2.47, 2.5], "Ta": [2.43]}, "next_atom_beyond_those_A": 3.11, "Voronoi_volume_A3": 10.1, "Bader_charge_e": -0.96}, "top_over_its_two_ends_eV": {"r²SCAN": [1.32, 0.97]}, "top_over_the_lowest_form_eV": {"r²SCAN": 1.62}}, {"hop": 4, "between_forms": ["H", "L"], "atoms_that_move_A": [["Ni", 2.99], ["Si", 1.54]], "Ni_at_the_top": {"height_A": -1.87, "neighbours_A": {"Si": [2.17, 2.19, 2.21, 2.23], "Ni": [2.39]}, "next_atom_beyond_those_A": 2.67, "Voronoi_volume_A3": 12.1, "Bader_charge_e": -0.7}, "top_over_its_two_ends_eV": {"r²SCAN": [1.14, 0.54]}, "top_over_the_lowest_form_eV": {"r²SCAN": 1.8}}], "lowest_route_along_[100]": {"highest_hop": 4, "migration_barrier_eV": {"r²SCAN": 1.8, "PBEsol": 1.71, "RPBE": 1.57}}, "lowest_route_along_[00-1]": {"highest_hop": 4, "migration_barrier_eV": {"r²SCAN": 1.8, "PBEsol": 1.71, "RPBE": 1.57}}}], "result": {"in the perfect crystal": {"migration_barrier_eV": {"r²SCAN": 2.06, "PBEsol": 2.02, "RPBE": 1.87}}, "along [100]": {"migration_barrier_eV": {"r²SCAN": 1.8, "PBEsol": 1.71, "RPBE": 1.57}}, "along [00-1]": {"migration_barrier_eV": {"r²SCAN": 1.8, "PBEsol": 1.71, "RPBE": 1.57}}, "segregation_energy_eV_negative_if_bound": {"r²SCAN": -1.27, "PBEsol": -1.15, "RPBE": -1.22}, "easiest_top_over_the_lowest_state_in_the_perfect_crystal_eV": {"r²SCAN": 0.52, "PBEsol": 0.55, "RPBE": 0.35}, "easiest_direction_less_the_perfect_crystal_eV": {"r²SCAN": -0.26, "PBEsol": -0.31, "RPBE": -0.3}, "agreement": "The methods agree on the sign. In r²SCAN, PBEsol and RPBE the migration barrier is lower along the interface. They span 0.05 eV, or 16% of the largest.", "with_the_segregation_energy_counted": {"about": "That difference plus the segregation energy is the change in the activation energy of the flux that this defect carries, while it's dilute and in equilibrium with the perfect crystal. A strongly bound one soon fills its sites, and then gains less. Another defect may carry more.", "easiest_direction_less_the_perfect_crystal_eV": {"r²SCAN": -1.53, "PBEsol": -1.47, "RPBE": -1.52}, "agreement": "The methods agree on the sign. In r²SCAN, PBEsol and RPBE that flux has a lower activation energy along the interface. They span 0.06 eV, or 4% of the largest."}, "log10_rates": {"about": "The common logarithm of (kT/h) exp(−E/kT), per second, with that migration barrier as E. The prefactor is assumed, and entropies and correlation are left out, so it may be off by a few powers of ten. It's for a defect that is already there.", "at_100_C": {"easiest direction": {"r²SCAN": -11.4, "PBEsol": -10.2, "RPBE": -8.3, "spread": 3.1}, "perfect crystal": {"r²SCAN": -14.9, "PBEsol": -14.4, "RPBE": -12.4, "spread": 2.5}}, "at_400_C": {"easiest direction": {"r²SCAN": -0.3, "PBEsol": 0.3, "RPBE": 1.4, "spread": 1.7}, "perfect crystal": {"r²SCAN": -2.3, "PBEsol": -2.0, "RPBE": -0.9, "spread": 1.4}}}}, "structures": {"of": "the Ni interstitial, at the interface, relaxed in r²SCAN", "cell_A": [[5.1101, 5.5699, 0.0], [-15.3303, 11.1397, 0.0], [-0.7997, 1.3897, 23.2833]], "interface_at_z_A": 11.64, "symbols": "Si Si Si Si Si Si Si Si Si Si N N N N N N N N N N N N N N N N N N N Ta Ta Ta Ta Ta Ta Ta Ta Ta Ta Ta Ta Ta Ta Ta Ta Ta Ta Ta Ni Ni Ni Ni Ni Ni Ni Ni Ni Ni Si Si Si Si Si Si Si Si Si Si Si Si Si Si Si Si Si Si Si Si Si Si Si Si Si Si Si Si Si Si Si Si Si Si Si Si Si Si Si Si Si Si Si Si Si Si Si Si Si Si Si Si Si Si Si Si Si Si Si Si Ta Ta Ta Ta Ta Ta Ta Ta Ta Ta Ta Ta Ta Ta Ta Ta Ta Ta Ta N N N N N N N N N N N N N N N N N N N Ta Ta Ta Ta Ta Ta Ta Ta Ta Ta Ta Ta Ta Ta Ta Ta Ta Ta Ta N N N N N N N N N N N N N N N N N N N Ta Ta Ta Ta Ta Ta Ta Ta Ta Ta Ta Ta Ta Ta Ta Ta Ta Ta Ta Si Si Ni Ni Ni Ni Ni Ni Ni Ni Ni Ni Ni Ni Ni Ni Ni Ni Ni Ni Ni Ni Ni Ni Ni Ni Ni Ni Ni Ni Ni Ni Ni Ni Ni Ni Ni Ni Ni Ni Ni Ni Ni Ni Ni Ni Ni Ni Ni Ni Ni Ni Ni Ni Ni Ni Ni Ni Ni Ni Ni Ni Ni Ni Ni", "lowest_form_A": [[-11.71, 9.91, 0.24], [-9.8, 7.37, 0.29], [-1.8, 9.19, 0.35], [0.85, 8.46, 0.47], [-7.12, 8.72, 0.26], [-4.22, 8.34, 0.37], [3.2, 4.31, 0.19], [-9.02, 13.52, 0.21], [-1.73, 4.55, 0.31], [0.64, 2.35, 0.28], [-5.7, 7.11, 19.98], [-7.59, 9.48, 19.95], [-9.49, 11.82, 19.91], [-14.31, 13.85, 19.92], [-0.84, 5.05, 19.95], [-2.75, 7.38, 20.0], [-4.63, 9.77, 19.97], [-6.5, 12.12, 19.93], [-8.41, 14.46, 19.9], [-11.36, 14.15, 19.9], [2.14, 5.36, 19.9], [0.24, 7.67, 19.92], [-1.7, 10.04, 20.0], [-3.56, 12.41, 19.98], [-10.55, 9.18, 19.96], [-12.42, 11.51, 19.92], [-10.29, 16.8, 19.92], [-1.9, 2.44, 19.92], [-3.8, 4.75, 19.96], [-7.13, 6.18, 21.47], [-8.93, 8.51, 21.47], [-10.82, 10.84, 21.45], [-0.34, 1.74, 21.38], [-2.15, 4.12, 21.47], [-4.14, 6.35, 21.45], [-5.99, 8.78, 21.41], [-7.9, 11.2, 21.33], [-9.77, 13.47, 21.33], [-12.71, 13.13, 21.35], [0.82, 4.39, 21.36], [-1.12, 6.74, 21.42], [-3.07, 9.08, 21.47], [-4.95, 11.44, 21.41], [-6.84, 13.78, 21.36], [-8.74, 16.13, 21.38], [-11.6, 15.77, 21.41], [1.86, 7.04, 21.32], [-0.09, 9.3, 21.38], [-10.76, 12.07, 0.3], [-8.19, 11.13, 0.3], [-5.95, 6.6, 0.43], [-3.44, 6.08, 0.47], [-5.71, 10.78, 0.13], [-3.2, 11.14, 0.43], [-1.06, 0.91, 0.33], [-13.41, 11.47, 0.21], [-0.88, 6.77, 0.41], [1.54, 6.15, 0.25], [-12.51, 12.72, 1.82], [-9.86, 10.76, 1.92], [-7.47, 6.98, 2.11], [-4.99, 5.39, 2.1], [-7.19, 12.48, 1.83], [-4.86, 10.81, 2.19], [2.61, 7.22, 1.95], [-9.97, 16.37, 1.74], [-2.38, 7.18, 2.15], [0.14, 5.34, 1.92], [-11.8, 9.9, 3.57], [-9.32, 8.01, 3.73], [-1.62, 9.96, 3.85], [0.93, 8.08, 3.76], [-6.72, 9.88, 3.79], [-4.23, 8.08, 3.85], [3.47, 4.31, 3.44], [-9.24, 13.6, 3.5], [-1.62, 4.42, 3.69], [0.92, 2.43, 3.54], [-12.55, 12.65, 5.16], [-10.07, 10.85, 5.25], [-7.52, 7.16, 5.49], [-4.91, 5.29, 5.48], [-7.51, 12.71, 5.32], [-4.96, 10.83, 5.47], [2.8, 7.15, 5.21], [-10.01, 16.39, 5.13], [-2.34, 7.19, 5.42], [0.23, 5.24, 5.3], [-11.88, 9.9, 6.98], [-9.42, 8.04, 7.04], [-1.64, 9.93, 7.18], [1.0, 8.08, 7.09], [-6.87, 9.93, 7.15], [-4.2, 8.1, 7.2], [-11.79, 15.42, 6.84], [-9.37, 13.67, 6.9], [-1.59, 4.32, 6.99], [0.95, 2.45, 6.86], [-12.66, 12.67, 8.64], [-10.09, 10.92, 8.62], [-7.59, 7.15, 8.8], [-4.85, 5.34, 8.64], [-7.7, 12.75, 8.62], [-4.99, 10.94, 8.75], [2.87, 7.04, 8.54], [-10.09, 16.42, 8.46], [-2.2, 7.2, 8.57], [0.38, 5.13, 8.44], [-12.08, 9.9, 10.54], [-9.86, 7.7, 10.53], [-1.6, 10.07, 10.66], [0.88, 8.03, 10.63], [-7.37, 9.72, 10.6], [-4.36, 8.06, 10.61], [-12.36, 14.62, 10.49], [-8.88, 12.2, 10.65], [-2.51, 5.67, 10.58], [-0.61, 4.19, 10.57], [-7.03, 6.13, 12.8], [-8.82, 8.5, 12.78], [-10.79, 10.9, 12.78], [-0.33, 1.76, 12.75], [-2.26, 4.07, 12.72], [-4.09, 6.42, 12.73], [-5.97, 8.75, 12.78], [-7.83, 11.16, 12.78], [-9.72, 13.46, 12.76], [-12.71, 13.14, 12.67], [0.81, 4.36, 12.72], [-1.08, 6.68, 12.74], [-3.06, 9.15, 12.77], [-4.9, 11.49, 12.79], [-6.7, 13.8, 12.69], [-13.76, 10.49, 12.7], [-11.61, 15.81, 12.69], [1.83, 6.98, 12.77], [-0.13, 9.31, 12.84], [-5.67, 7.11, 14.24], [-7.53, 9.47, 14.24], [-9.43, 11.81, 14.23], [1.05, 2.71, 14.18], [-0.85, 5.03, 14.19], [-2.73, 7.4, 14.19], [-4.63, 9.77, 14.23], [-6.47, 12.12, 14.22], [-8.34, 14.44, 14.19], [-11.34, 14.14, 14.16], [2.13, 5.34, 14.2], [0.23, 7.67, 14.23], [-1.68, 10.05, 14.26], [-8.63, 6.83, 14.25], [-10.5, 9.18, 14.19], [-12.41, 11.5, 14.18], [-10.25, 16.79, 14.17], [-1.93, 2.41, 14.2], [-3.84, 4.76, 14.21], [-7.04, 6.14, 15.67], [-8.91, 8.49, 15.65], [-10.8, 10.83, 15.63], [-0.31, 1.73, 15.61], [-2.2, 4.08, 15.62], [-4.08, 6.42, 15.64], [-5.96, 8.78, 15.66], [-7.83, 11.13, 15.64], [-9.72, 13.47, 15.62], [-12.68, 13.17, 15.59], [0.76, 4.37, 15.61], [-1.13, 6.71, 15.64], [-3.01, 9.06, 15.66], [-4.88, 11.42, 15.66], [-6.76, 13.77, 15.62], [-8.65, 16.1, 15.6], [-11.61, 15.8, 15.6], [1.83, 7.01, 15.63], [-0.06, 9.35, 15.66], [-5.69, 7.11, 17.11], [-7.57, 9.46, 17.09], [-9.46, 11.81, 17.07], [-14.3, 13.86, 17.05], [-0.86, 5.06, 17.07], [-2.74, 7.4, 17.1], [-4.61, 9.75, 17.1], [-6.49, 12.11, 17.08], [-8.38, 14.45, 17.05], [-11.34, 14.15, 17.04], [2.11, 5.35, 17.05], [0.22, 7.69, 17.08], [-1.67, 10.04, 17.11], [-3.54, 12.4, 17.11], [-10.53, 9.18, 17.08], [-12.42, 11.51, 17.05], [-10.26, 16.79, 17.05], [-1.92, 2.43, 17.06], [-3.81, 4.76, 17.09], [-7.05, 6.14, 18.56], [-8.93, 8.49, 18.54], [-10.82, 10.83, 18.52], [-0.32, 1.74, 18.5], [-2.2, 4.08, 18.53], [-4.09, 6.42, 18.55], [-5.97, 8.78, 18.54], [-7.85, 11.13, 18.5], [-9.74, 13.47, 18.48], [-12.7, 13.18, 18.48], [0.76, 4.38, 18.5], [-1.13, 6.71, 18.53], [-3.01, 9.06, 18.56], [-4.89, 11.42, 18.54], [-6.78, 13.77, 18.51], [-8.66, 16.11, 18.5], [-11.62, 15.81, 18.49], [1.84, 7.02, 18.49], [-0.05, 9.35, 18.53], [4.4, 6.06, 10.54], [-9.73, 14.77, 10.54], [-8.23, 14.82, 1.86], [-10.78, 8.62, 1.97], [-3.2, 9.32, 2.25], [-0.67, 8.71, 2.22], [-8.24, 9.22, 2.19], [-5.77, 8.63, 2.12], [1.77, 3.71, 1.89], [-10.81, 14.22, 1.74], [-3.26, 3.9, 2.14], [-0.78, 3.15, 1.94], [-10.93, 12.1, 3.48], [-8.38, 11.42, 3.64], [-5.89, 6.57, 3.87], [-3.33, 5.9, 3.8], [-5.88, 12.09, 3.76], [-3.33, 11.42, 3.85], [-0.78, 0.94, 3.45], [-13.51, 11.39, 3.48], [-0.76, 6.58, 3.73], [1.78, 5.86, 3.61], [-8.34, 14.88, 5.22], [-10.93, 8.65, 5.33], [-3.24, 9.34, 5.5], [-0.65, 8.68, 5.46], [-8.39, 9.32, 5.38], [-5.82, 8.66, 5.54], [1.91, 3.71, 5.19], [-10.89, 14.2, 5.13], [-3.21, 3.78, 5.38], [-0.64, 3.07, 5.22], [-11.04, 12.11, 6.92], [-8.53, 11.45, 6.95], [-5.91, 6.6, 7.13], [-3.26, 5.88, 7.06], [-5.99, 12.12, 7.08], [-3.37, 11.41, 7.13], [-0.74, 0.94, 6.8], [-13.54, 11.42, 6.87], [-0.66, 6.54, 6.98], [1.89, 5.85, 6.85], [-8.4, 14.94, 8.57], [-11.08, 8.65, 8.79], [-3.24, 9.34, 8.89], [-0.54, 8.73, 8.83], [-8.5, 9.25, 8.66], [-5.88, 8.68, 8.8], [2.01, 3.71, 8.43], [-10.9, 14.19, 8.61], [-3.1, 3.76, 8.72], [-0.56, 3.02, 8.51], [-11.16, 12.14, 10.38], [-6.57, 12.02, 10.52], [-5.98, 6.64, 10.41], [-4.42, 4.68, 10.68], [-5.14, 10.06, 10.76], [-3.29, 11.58, 10.57], [-1.94, 2.38, 10.59], [-13.69, 11.36, 10.19], [-0.46, 6.39, 9.98], [2.02, 5.68, 10.38], [-9.74, 9.96, 10.7], [-2.17, 7.9, 10.74], [-14.45, 13.64, 10.56]], "top_of_the_easiest_route_A": [[-11.71, 9.91, 0.24], [-9.8, 7.37, 0.29], [-1.8, 9.19, 0.35], [0.85, 8.46, 0.47], [-7.12, 8.72, 0.26], [-4.22, 8.34, 0.37], [3.2, 4.31, 0.19], [-9.02, 13.52, 0.21], [-1.73, 4.55, 0.31], [0.64, 2.35, 0.28], [-5.7, 7.11, 19.98], [-7.59, 9.48, 19.95], [-9.49, 11.82, 19.91], [-14.31, 13.85, 19.92], [-0.84, 5.05, 19.95], [-2.75, 7.38, 20.0], [-4.63, 9.77, 19.97], [-6.5, 12.12, 19.93], [-8.41, 14.46, 19.9], [-11.36, 14.15, 19.9], [2.14, 5.36, 19.9], [0.24, 7.67, 19.92], [-1.7, 10.04, 20.0], [-3.56, 12.41, 19.98], [-10.55, 9.18, 19.96], [-12.42, 11.51, 19.92], [-10.29, 16.8, 19.92], [-1.9, 2.44, 19.92], [-3.8, 4.75, 19.96], [-7.13, 6.18, 21.47], [-8.93, 8.51, 21.47], [-10.82, 10.84, 21.45], [-0.34, 1.74, 21.38], [-2.15, 4.12, 21.47], [-4.14, 6.35, 21.45], [-5.99, 8.78, 21.41], [-7.9, 11.2, 21.33], [-9.77, 13.47, 21.33], [-12.71, 13.13, 21.35], [0.82, 4.39, 21.36], [-1.12, 6.74, 21.42], [-3.07, 9.08, 21.47], [-4.95, 11.44, 21.41], [-6.84, 13.78, 21.36], [-8.74, 16.13, 21.38], [-11.6, 15.77, 21.41], [1.86, 7.04, 21.32], [-0.09, 9.3, 21.38], [-10.76, 12.07, 0.3], [-8.19, 11.13, 0.3], [-5.95, 6.6, 0.43], [-3.44, 6.08, 0.47], [-5.71, 10.78, 0.13], [-3.2, 11.14, 0.43], [-1.06, 0.91, 0.33], [-13.41, 11.47, 0.21], [-0.88, 6.77, 0.41], [1.54, 6.15, 0.25], [-12.49, 12.73, 1.8], [-9.83, 10.74, 1.9], [-7.46, 6.96, 2.12], [-4.98, 5.39, 2.1], [-7.11, 12.45, 1.79], [-4.84, 10.79, 2.18], [2.62, 7.24, 1.94], [-9.95, 16.37, 1.74], [-2.36, 7.16, 2.15], [0.14, 5.35, 1.93], [-11.76, 9.9, 3.55], [-9.28, 7.98, 3.73], [-1.6, 9.94, 3.86], [0.95, 8.1, 3.77], [-6.68, 9.85, 3.8], [-4.21, 8.07, 3.86], [3.52, 4.34, 3.41], [-9.19, 13.59, 3.47], [-1.59, 4.44, 3.7], [0.94, 2.45, 3.52], [-12.48, 12.7, 5.08], [-9.99, 10.81, 5.2], [-7.48, 7.11, 5.52], [-4.89, 5.27, 5.49], [-7.47, 12.69, 5.3], [-4.94, 10.81, 5.49], [2.81, 7.18, 5.2], [-9.98, 16.37, 5.07], [-2.32, 7.16, 5.44], [0.31, 5.3, 5.32], [-11.85, 9.89, 6.95], [-9.38, 8.01, 7.05], [-1.62, 9.88, 7.21], [1.04, 8.06, 7.08], [-6.84, 9.9, 7.17], [-4.17, 8.04, 7.22], [-11.68, 15.49, 6.91], [-9.29, 13.69, 6.84], [-1.46, 4.4, 6.98], [1.1, 2.51, 6.74], [-12.48, 12.5, 8.5], [-10.05, 10.88, 8.57], [-7.53, 7.1, 8.83], [-4.85, 5.23, 8.77], [-7.7, 12.81, 8.63], [-4.96, 10.88, 8.76], [3.02, 7.22, 8.47], [-9.78, 17.42, 8.54], [-2.25, 7.06, 8.65], [0.5, 5.24, 8.64], [-12.08, 9.91, 10.54], [-9.77, 7.65, 10.5], [-1.44, 9.96, 10.62], [1.15, 8.83, 10.65], [-7.32, 9.69, 10.61], [-4.2, 7.94, 10.59], [-11.91, 14.12, 10.47], [-8.82, 12.18, 10.64], [-1.16, 5.2, 10.63], [0.76, 2.64, 10.42], [-7.03, 6.11, 12.78], [-8.82, 8.5, 12.77], [-10.8, 10.87, 12.78], [-0.35, 1.7, 12.69], [-2.32, 4.13, 12.79], [-4.11, 6.44, 12.78], [-5.96, 8.75, 12.77], [-7.84, 11.15, 12.78], [-9.78, 13.45, 12.73], [-12.79, 13.16, 12.66], [0.61, 4.36, 12.75], [-1.18, 6.69, 12.84], [-3.06, 9.15, 12.75], [-4.9, 11.47, 12.77], [-6.72, 13.78, 12.66], [-13.77, 10.51, 12.75], [-11.62, 15.78, 12.68], [1.77, 7.01, 12.73], [-0.12, 9.35, 12.8], [-5.69, 7.11, 14.25], [-7.54, 9.47, 14.24], [-9.44, 11.8, 14.22], [0.99, 2.71, 14.17], [-0.91, 5.05, 14.25], [-2.77, 7.42, 14.23], [-4.64, 9.77, 14.22], [-6.48, 12.12, 14.21], [-8.37, 14.43, 14.17], [-11.37, 14.15, 14.16], [2.07, 5.34, 14.16], [0.19, 7.69, 14.24], [-1.69, 10.06, 14.25], [-8.64, 6.83, 14.24], [-10.51, 9.17, 14.18], [-12.42, 11.5, 14.19], [-10.28, 16.77, 14.18], [-1.97, 2.42, 14.18], [-3.86, 4.78, 14.26], [-7.06, 6.14, 15.67], [-8.93, 8.49, 15.65], [-10.82, 10.83, 15.63], [-0.34, 1.73, 15.6], [-2.23, 4.08, 15.66], [-4.11, 6.43, 15.67], [-5.97, 8.78, 15.66], [-7.85, 11.13, 15.64], [-9.74, 13.47, 15.61], [-12.71, 13.17, 15.59], [0.73, 4.37, 15.62], [-1.16, 6.72, 15.67], [-3.03, 9.07, 15.66], [-4.89, 11.42, 15.65], [-6.77, 13.77, 15.61], [-8.67, 16.1, 15.61], [-11.64, 15.8, 15.59], [1.81, 7.01, 15.62], [-0.08, 9.36, 15.67], [-5.71, 7.12, 17.11], [-7.58, 9.47, 17.09], [-9.47, 11.81, 17.06], [-14.32, 13.85, 17.04], [-0.87, 5.05, 17.09], [-2.76, 7.41, 17.11], [-4.63, 9.76, 17.1], [-6.5, 12.11, 17.07], [-8.39, 14.45, 17.05], [-11.36, 14.15, 17.04], [2.09, 5.35, 17.05], [0.2, 7.7, 17.09], [-1.68, 10.05, 17.11], [-3.55, 12.4, 17.1], [-10.54, 9.17, 17.07], [-12.43, 11.51, 17.05], [-10.28, 16.79, 17.04], [-1.94, 2.42, 17.06], [-3.83, 4.76, 17.1], [-7.06, 6.14, 18.56], [-8.94, 8.49, 18.54], [-10.82, 10.83, 18.52], [-0.33, 1.74, 18.49], [-2.21, 4.08, 18.54], [-4.1, 6.42, 18.56], [-5.98, 8.78, 18.55], [-7.86, 11.13, 18.5], [-9.75, 13.47, 18.48], [-12.71, 13.17, 18.48], [0.75, 4.38, 18.5], [-1.14, 6.72, 18.54], [-3.02, 9.07, 18.56], [-4.9, 11.42, 18.54], [-6.78, 13.77, 18.5], [-8.67, 16.11, 18.5], [-11.63, 15.81, 18.49], [1.83, 7.01, 18.49], [-0.06, 9.36, 18.54], [3.16, 6.42, 10.66], [-9.35, 14.71, 10.57], [-8.2, 14.83, 1.85], [-10.75, 8.62, 1.96], [-3.19, 9.31, 2.25], [-0.66, 8.71, 2.22], [-8.21, 9.2, 2.2], [-5.75, 8.6, 2.12], [1.78, 3.74, 1.88], [-10.78, 14.23, 1.73], [-3.25, 3.92, 2.13], [-0.77, 3.16, 1.94], [-10.88, 12.1, 3.46], [-8.33, 11.41, 3.61], [-5.87, 6.55, 3.88], [-3.32, 5.9, 3.8], [-5.84, 12.06, 3.76], [-3.31, 11.39, 3.86], [-0.75, 0.96, 3.44], [-13.47, 11.4, 3.46], [-0.73, 6.59, 3.75], [1.8, 5.89, 3.58], [-8.29, 14.87, 5.16], [-10.88, 8.62, 5.32], [-3.22, 9.31, 5.52], [-0.63, 8.66, 5.48], [-8.34, 9.28, 5.37], [-5.79, 8.63, 5.56], [1.99, 3.78, 5.12], [-10.83, 14.22, 5.12], [-3.17, 3.79, 5.4], [-0.59, 3.12, 5.22], [-10.95, 12.07, 6.8], [-8.47, 11.46, 6.94], [-5.87, 6.52, 7.17], [-3.24, 5.84, 7.06], [-5.96, 12.1, 7.1], [-3.33, 11.37, 7.16], [-0.66, 1.0, 6.66], [-13.49, 11.42, 6.7], [-0.63, 6.56, 7.02], [1.96, 5.89, 6.91], [-8.42, 15.04, 8.56], [-11.04, 8.65, 8.77], [-3.2, 9.27, 8.9], [-0.5, 8.58, 8.78], [-8.46, 9.21, 8.68], [-5.84, 8.63, 8.8], [2.1, 3.64, 8.44], [-10.83, 14.01, 8.45], [-3.04, 3.8, 8.63], [-0.35, 3.04, 8.4], [-11.1, 12.02, 10.36], [-6.49, 11.96, 10.5], [-5.87, 6.54, 10.44], [-3.31, 5.68, 10.39], [-5.05, 9.96, 10.76], [-3.2, 11.48, 10.56], [-1.58, 3.02, 10.63], [-16.04, 10.43, 9.77], [0.44, 6.65, 10.5], [1.91, 4.62, 10.72], [-9.73, 9.92, 10.7], [-1.95, 7.76, 10.75], [-13.68, 11.59, 10.38]]}, "notes_on_the_results": {"doubts": ["For the Ni interstitial, at the interface: its lowest form has an atom on another element's site, and might come apart.", "For the Ni interstitial, at the interface: its route along [100] passes a form with an atom on another element's site, and such routes weren't sought systematically.", "For the Ni interstitial, at the interface: its route along [00-1] passes a form with an atom on another element's site, and such routes weren't sought systematically.", "For the Ni interstitial, in the perfect crystal: its route in any direction passes a form with an atom on another element's site, and such routes weren't sought systematically."]}, "run_times": ["search for forms and paths on the learned potential PET-MAD, 4 runs (278 atoms): 45 to 21,660 s each on 16 vCPUs (AMD EPYC, AMD EPYC 9755, Intel Xeon 6975P-C).", "r²SCAN relaxations of forms, paths and saddles in the DFT code, 23 runs (278 atoms): 1,090 to 8,933 s each on 16 vCPUs (AMD EPYC, Intel Xeon).", "search for forms and paths on the learned potential PET-MAD, 26 runs (97 to 278 atoms): 3 to 4,647 s each on 8 vCPUs (AMD EPYC, AMD EPYC 9755).", "r²SCAN relaxations of forms, paths and saddles in the DFT code, 38 runs (278 atoms): 13 to 149 s each on one H100.", "force constants on the learned potential PET-MAD, from which DFT's optimiser starts, 12 runs (278 atoms): 82 to 237 s each on 8 vCPUs (AMD EPYC 9755).", "r²SCAN single point, with a search for lower electronic states, in the DFT code, 8 runs (278 atoms): 1,580 to 4,325 s each on 32 vCPUs (AMD EPYC, Intel Xeon).", "r²SCAN single point, with a search for lower electronic states, in the DFT code, 8 runs (278 atoms): 89 to 105 s each on one H100.", "PBEsol stresses of the perfect crystal, for its lattice, in the DFT code (8 atoms): 54 s on 16 vCPUs (AMD EPYC).", "PBEsol single point, with a search for lower electronic states, in the DFT code, 3 runs (278 atoms): 44 to 47 s each on one H100.", "RPBE stresses of the perfect crystal, for its lattice, in the DFT code (8 atoms): 49 s on 16 vCPUs (AMD EPYC).", "RPBE single point, with a search for lower electronic states, in the DFT code, 3 runs (278 atoms): 46 to 55 s each on one H100.", "r²SCAN single point, with a search for lower electronic states, in the DFT code (277 atoms): 94 s on one H200.", "PBEsol single point, with a search for lower electronic states, in the DFT code (277 atoms): 47 s on one H200.", "RPBE single point, with a search for lower electronic states, in the DFT code (277 atoms): 54 s on one H200.", "r²SCAN relaxations of forms, paths and saddles in the DFT code, 11 runs (97 atoms): 147 to 1,105 s each on 8 vCPUs (AMD EPYC).", "r²SCAN single point, with a search for lower electronic states, in the DFT code, 8 runs (96 to 97 atoms): 389 to 627 s each on 8 vCPUs (AMD EPYC, Intel Xeon).", "PBEsol single point, with a search for lower electronic states, in the DFT code, 3 runs (96 to 97 atoms): 275 to 326 s each on 8 vCPUs (AMD EPYC).", "RPBE single point, with a search for lower electronic states, in the DFT code, 3 runs (96 to 97 atoms): 282 to 362 s each on 8 vCPUs (AMD EPYC)."]}